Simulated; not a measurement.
{"formula": "Th2RuB10", "space_group": "Pbam", "property": "plasma frequency and Fermi velocity", "method": {"name": "r²SCAN", "program": "The DFT code and BoltzTraP2 26.3.1", "known_error": "In our tests on 28 metals, its plasma frequencies missed the measured ones by 13% in the median and were mostly too high, most of all in the magnets Fe and FeSn, at 1.7 and 2.6 times the measured."}, "notes": ["BoltzTraP2 interpolated the bands from 892 irreducible k-points. The sums over the Fermi surface are at 300 K, without spin–orbit coupling. The plasma frequency is Drude's, unscreened. All electrons are taken to have one mean free path λ, which isn't calculated. Correlations that make electrons heavier are left out."], "structure": {"cell": {"a": 5.731, "b": 11.453, "c": 4.197}, "sites": [["Th", "4g", 0.2172, 0.3688, 0], ["Ru", "2b", 0, 0, 0.5], ["B", "4h", 0.0589, 0.1927, 0.5], ["B", "4h", 0.1189, 0.5426, 0.5], ["B", "4h", 0.1319, 0.6968, 0.5], ["B", "8i", 0.2206, 0.1186, 0.1994]], "relaxed_in": "r²SCAN", "starting_structure": "a guess, made by putting other elements into another crystal's structure, and relaxing or resizing it with learned potentials"}, "values": {"plasma_frequency_eV": 3.2, "rms_fermi_velocity_1e5_m_per_s": 4.56, "resistivity_times_mean_free_path_1e-16_ohm_m2": 23.3, "lowest_plasma_frequency_eV": 2.77, "highest_plasma_frequency_eV": 3.83, "resistivity_times_mean_free_path_along_best_axis_1e-16_ohm_m2": 16.9, "resistivity_times_mean_free_path_along_worst_axis_1e-16_ohm_m2": 30.5}, "ground_state": {"method": "r²SCAN", "program": "dft", "energy_above_hull_meV_per_atom": 0, "magnetic_order": "none"}, "notes_on_the_results": {"notes": ["The plasma frequency is 3.83 eV along c, 2.89 along a and 2.77 along b, with a root mean square of 3.20. On their own k-mesh, these sums have 0.20 states per eV and atom at the Fermi level.", "The resistivity times λ is 16.9 × 10⁻¹⁶ Ω m² along c, 27.4 along a and 30.5 along b, with a harmonic mean of 23.3."]}, "run_times": {"this_property": ["r²SCAN single point with band energies, 7 runs (26 atoms, 180 k-points): from 13 s (bands at 56 k-points) to 79 s (bands at 892 k-points) on 16 vCPUs (Intel Xeon), summing to 4.9 min.", "BoltzTraP2, band interpolation and Boltzmann transport, 4 runs (26 atoms, 7 bands): from 2 s (56 irreducible k-points) to 5 s (892 irreducible k-points) on 4 vCPUs (AMD EPYC), summing to 12 s.", "Together these used 80 vCPU-minutes."]}}